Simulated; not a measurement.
{"series": "Adsorption of the radicals CH3, NH2, OH and F on Si₀.₅Ge₀.₅(100)-(2×1), with one H on each dimer atom", "what_changes": "the element", "about": "These values are gathered from the members' own records, and the series may have further members that aren't given here. A pair of members is compared in the methods that have both. The methods disagree on it if two put it in opposite orders, each by more than any stated margin, and it's otherwise too close to tell if one is within that margin. Signs are counted likewise. A percentage is null where the mean size is within the margin. Agreement between methods doesn't show that they're right.", "quantities": [{"quantity": "adsorption energy, in eV", "methods_and_checks": ["Plane-wave PAW DFT, with one adsorbate in a periodic slab's cell. A learned potential proposed the poses, r²SCAN+rVV10 relaxed the best, and the other functionals took its lowest structure, which they relaxed again on metals and left as it was elsewhere, so another form may be lower in them. Each value is for the lowest structure found in which the adsorbate stays whole, counted from the clean slab and the free adsorbate, and is negative for binding. A member that reacted in every start, or in effect in its lowest structure, is missing. Reactions weren't searched for and no barrier was calculated, so a member with no remark on a lower product may be only metastable too. Members can also differ in their cell, as each one's coverage shows, and unlike surfaces in their slab's thickness and in how fully they're ended."], "members": [{"member": "CH3", "note": "0.8 per nm²; C bonded to the surface's Si at 1.88 Å, with 1 Ge–Si bond of the slab opened; the search also met a lower product of a reaction, at -1.61 eV in r²SCAN+rVV10; its class is unchecked against measurements", "r²SCAN+rVV10": -1.21, "rev-vdW-DF2": -1.36, "RPBE-D3": -1.3, "HSE06-D3": -1.35, "ωB97M-V": -1.39}, {"member": "NH2", "note": "0.8 per nm²; N bonded to the surface's Si at 1.72 Å, with 1 Ge–Si bond of the slab opened; its class is unchecked against measurements", "r²SCAN+rVV10": -1.89, "rev-vdW-DF2": -2.02, "RPBE-D3": -1.86, "HSE06-D3": -1.93, "ωB97M-V": -1.99}, {"member": "OH", "note": "0.8 per nm²; O bonded to the surface's Si at 1.65 Å, with 1 Ge–Si bond of the slab opened; its class is unchecked against measurements", "r²SCAN+rVV10": -2.76, "rev-vdW-DF2": -2.88, "RPBE-D3": -2.69, "HSE06-D3": -2.69, "ωB97M-V": -2.77}, {"member": "F", "note": "0.8 per nm²; F bonded to the surface's Si at 1.62 Å, with 1 Ge–Si bond of the slab opened; its class is unchecked against measurements", "r²SCAN+rVV10": -3.92, "rev-vdW-DF2": -4.08, "RPBE-D3": -3.82, "HSE06-D3": -3.73, "ωB97M-V": -3.88}], "agreement": {"margin": 0.05, "all methods": {"on_each_member's_sign": {"agree": 4, "disagree": 0}, "on_each_pair's_order": {"agree": 6, "disagree": 0}}, "rev-vdW-DF2 against r²SCAN+rVV10": {"on_each_member's_sign": {"agree": 4, "disagree": 0}, "on_each_pair's_order": {"agree": 6, "disagree": 0}, "mean_difference": -0.14, "mean_absolute_difference_as_percent_of_the_mean_size": 5.7, "mean_absolute_difference_in_changes_between_members_as_percent_of_their_mean_size": 1.6}, "RPBE-D3 against r²SCAN+rVV10": {"on_each_member's_sign": {"agree": 4, "disagree": 0}, "on_each_pair's_order": {"agree": 6, "disagree": 0}, "mean_difference": 0.0275, "mean_absolute_difference_as_percent_of_the_mean_size": 3.0, "mean_absolute_difference_in_changes_between_members_as_percent_of_their_mean_size": 6.8}, "HSE06-D3 against r²SCAN+rVV10": {"on_each_member's_sign": {"agree": 4, "disagree": 0}, "on_each_pair's_order": {"agree": 6, "disagree": 0}, "mean_difference": 0.02, "mean_absolute_difference_as_percent_of_the_mean_size": 4.5, "mean_absolute_difference_in_changes_between_members_as_percent_of_their_mean_size": 12.2}, "ωB97M-V against r²SCAN+rVV10": {"on_each_member's_sign": {"agree": 4, "disagree": 0}, "on_each_pair's_order": {"agree": 6, "disagree": 0}, "mean_difference": -0.0625, "mean_absolute_difference_as_percent_of_the_mean_size": 3.4, "mean_absolute_difference_in_changes_between_members_as_percent_of_their_mean_size": 8.3}}}]}